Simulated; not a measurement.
{"property": "nucleation of a metal on a surface: a small cluster, flat against heaped", "metal": "In", "atoms": 3, "substrate": "bare β-Mo₂N(001)", "series": ["In clusters on bare β-Mo₂N(001), by the number of atoms", "Clusters of 3 atoms on bare β-Mo₂N(001), by the metal", "Clusters of 3 In atoms, by the substrate"], "slab": "The slab was cut from the bulk crystal, with 4 atomic layers. The lowest 2 are held at the bulk's places. Its cell has 96 atoms. In r²SCAN+rVV10 this slab is slightly lower with weak magnetic moments, which may be an artefact of the functional.", "method": "Plane-wave PAW DFT, with a dipole correction, a 3×3 k-mesh and 0.15 eV of Gaussian smearing, from which the energies are extrapolated to none. PBEsol (cutoff 510 eV) chose the structures. r²SCAN+rVV10 (510 eV) and RPBE (510 eV) relaxed those again wherever they give a value, with no wider search. All are on r²SCAN+rVV10's lattice. In the DFT code each final energy had a search for lower electronic states with collinear spins, which doesn't try every magnetic order. There is no spin–orbit, zero-point or thermal term, and no vibrations were calculated. The free atom is in each method's lowest state, which needn't be the real atom's.", "search": "The learned potentials PET-MAD-S v1.6.0 and PET-OMat-S v1.0.0 (with D3) and a third one relaxed 370 random, grown and altered starts, and any that split or came within 4.3 Å of its periodic image was dropped. PBEsol at 450 eV on a 2×2 k-mesh shifted off Γ began to relax 12 of their low structures, and went on with 7, of which 4 had the full settings. A potential also chose some of the relaxations' steps, but every structure here ends on DFT's own forces (at most 0.06 eV/Å, or 0.08 in the other relaxed methods).", "definitions": "A cluster is heaped if an atom sits on top of others, or stands over 1.2 Å above one and clearly further from the slab, so an upright one counts. Any other is called flat, and can be tilted, puckered or even three-dimensional. Either may be a saddle. One under which a bond of the slab has parted counts apart, as reacted. Reactions, alloying and defects weren't searched for. But for their difference, the energies are of the lower of flat and heaped, and a positive binding is a gain.", "known_errors": "This method missed our own marks against measurements. In r²SCAN+rVV10, dimers' binding on metals had a median error of 47% (0.09 eV; always guessing the measured median gives 34%), too strong in 6 of 14, with the right sign in 10 of 11 changes over 0.1 eV. Lone atoms' binding, nearly all on metals, had a median error of 26% (0.53 eV; always guessing the measured median gives 15%), too strong in 21 of 26, with the right sign in 48 of 62 changes over 0.1 eV. Whether the flat cluster of six is the lower gave the observed wetting in 50 of 59 pairs, and wrongly said 'wets' in 9 and 'does not wet' in 0, while guessing that metals alone are wetted gets 50. No nitride, silica or passivated face was among these. A search of twice the effort from another seed, on 25 random pairs of this sort, ended over 0.1 eV lower for 8 of 129 structures and as much higher for 1 (by at most 1.2 eV, or 11% of that one's binding against free atoms). It found 6 forms that the first hadn't, and missed 3. With a denser mesh (and a metal one layer thicker) or a wider sheet, the binding per atom of 12 clusters of four against free atoms moved by at most 0.09 eV (2%). Heaped less flat moved by at most 0.11 eV (10% of its mean size), but for one case whose new search missed the lowest heap, by 2.0 eV.", "doubts": ["Some of these results are doubtful; see the notes after them."], "energies_eV": {"heaped less flat, for the whole cluster (positive if flat is lower)": {"PBEsol": 0.75, "r²SCAN+rVV10": 0.86, "RPBE": 0.4}, "binding per atom, against lone adatoms": {"PBEsol": 0.07, "r²SCAN+rVV10": 0.13, "RPBE": 0.09}, "binding of the last atom, against a lone adatom": {"PBEsol": 0.34, "r²SCAN+rVV10": 0.38, "RPBE": 0.29}, "binding per atom, against free atoms": {"PBEsol": 3.28, "r²SCAN+rVV10": 3.27, "RPBE": 2.28}}, "agreement_on_the_sign": {"heaped less flat, for the whole cluster (positive if flat is lower)": "all 3 methods agree", "binding per atom, against lone adatoms": "all 3 methods agree"}, "structures_in_PBEsol": {"surface_cell_ang": [[12.01, 0.0], [0.0, 12.01]], "flat": {"shape": "planar", "raised_atoms": 0, "distances_between_neighbours_ang": [3.19, 3.19], "each_atom's_nearest_in_the_slab_ang": ["N 2.34", "Mo 2.85, Mo 2.87, Mo 2.87, Mo 2.92", "Mo 2.84, Mo 2.87, Mo 2.87, Mo 2.92"], "heights_over_the_clean_slab's_highest_atom_but_H_ang": [2.01, 1.64, 1.64], "largest_move_of_a_slab_atom_but_H_ang": 0.31, "bader_charge_e": 0.05, "atoms'_Hirshfeld_moments_muB": [0.0, 0.0, 0.0], "moment_of_the_cell_muB": 0.0, "work_function_eV": 4.05, "binding_within_the_cluster_lifted_off_and_frozen_eV": 3.14, "binding_of_that_frozen_cluster_to_the_slab_eV": 6.7, "distance_to_its_periodic_image_ang": 8.9, "atoms_from_its_middle_ang": ["In -1.14 1.14 0.25", "In -0.87 -2.01 -0.12", "In 2.02 0.87 -0.12"], "nearest_slab_atoms_ang": ["N -0.94 0.94 -2.08", "Mo 3.58 -0.55 -2.03", "Mo 0.55 -3.58 -2.03", "Mo 0.58 -0.58 -2.13", "Mo 0.63 2.52 -2.02", "Mo -2.52 -0.63 -2.02", "Mo 3.56 2.40 -2.08", "Mo -2.40 -3.56 -2.08", "Mo -2.43 2.43 -2.13"]}, "heaped": {"shape": "planar", "raised_atoms": 1, "distances_between_neighbours_ang": [2.85, 2.85], "each_atom's_nearest_in_the_slab_ang": ["Mo 2.83, Mo 2.89, Mo 2.90, Mo 2.90", "Mo 2.83, Mo 2.89, Mo 2.90, Mo 2.90", "Mo 3.78"], "heights_over_the_clean_slab's_highest_atom_but_H_ang": [1.68, 1.68, 3.54], "largest_move_of_a_slab_atom_but_H_ang": 0.11, "bader_charge_e": -0.08, "atoms'_Hirshfeld_moments_muB": [0.0, 0.0, 0.0], "moment_of_the_cell_muB": 0.0, "work_function_eV": 4.11, "binding_within_the_cluster_lifted_off_and_frozen_eV": 3.3, "binding_of_that_frozen_cluster_to_the_slab_eV": 5.8, "distance_to_its_periodic_image_ang": 9.5, "atoms_from_its_middle_ang": ["In -1.53 1.52 -0.62", "In 1.52 -1.53 -0.62", "In 0.00 0.00 1.24"], "nearest_slab_atoms_ang": ["Mo 2.99 -2.99 -2.55", "Mo -2.99 2.99 -2.55", "Mo 0.00 0.00 -2.54", "Mo 0.02 -2.99 -2.63", "Mo -2.99 0.02 -2.63", "Mo 2.98 -0.03 -2.63", "Mo -0.03 2.98 -2.63"]}}, "lone_adatom": {"binding_against_the_free_atom_eV": {"PBEsol": 3.21, "r²SCAN+rVV10": 3.14, "RPBE": 2.19}, "in_PBEsol": {"each_atom's_nearest_in_the_slab_ang": ["Mo 2.85, Mo 2.85, Mo 2.86, Mo 2.86"], "heights_over_the_clean_slab's_highest_atom_but_H_ang": [1.62], "largest_move_of_a_slab_atom_but_H_ang": 0.07, "bader_charge_e": -0.02, "atoms'_Hirshfeld_moments_muB": [0.0], "moment_of_the_cell_muB": 0.0, "work_function_eV": 4.05}}, "free_atom's_unpaired_electrons": {"PBEsol": 1.0, "r²SCAN+rVV10": 1.0, "RPBE": 1.0}, "clean_slab_in_PBEsol": {"work_function_eV": 3.91}, "other_runs": "Those of the lone adatom, the clean slab and the other references are in this pair's record of two atoms, and each smaller cluster's in its own.", "notes_on_the_results": {"doubts": ["The clean slab is magnetic in r²SCAN+rVV10, which may be an artefact, and the energies there include whatever of that magnetism the metal quenches."]}, "run_times": ["relaxations with a learned potential, and not DFT, 3 runs (99 atoms): 1 to 13 s each on one shared H100.", "search for a cluster's structures on the learned potential PET-MAD-S v1.6.0 (99 atoms): 439 s on 8 vCPUs (AMD EPYC).", "search for a cluster's structures on the learned potential PET-OMat-S v1.0.0 (99 atoms): 550 s on 8 vCPUs (AMD EPYC).", "PBEsol points of a first look at a cluster, in the DFT code, 5 runs (99 atoms): 75 to 163 s each on 8 vCPUs (AMD EPYC, AMD EPYC 9755, Intel Xeon).", "PBEsol points of a first look at a cluster (first steps chosen on PET-MAD-S v1.6.0, corrected to them), in the DFT code, 2 runs (99 atoms): 111 to 113 s each on 8 vCPUs (AMD EPYC 9755).", "PBEsol points of a first look at a cluster (first steps chosen on PET-OMat-S v1.0.0, corrected to them), in the DFT code, 5 runs (99 atoms): 77 to 132 s each on 8 vCPUs (AMD EPYC, Intel Xeon).", "PBEsol points that relax a cluster, in the DFT code (99 atoms): 141 s on 8 vCPUs (Intel Xeon).", "PBEsol points that relax a cluster (first steps chosen on PET-OMat-S v1.0.0, corrected to them), in the DFT code, 2 runs (99 atoms): 166 to 220 s each on 8 vCPUs (AMD EPYC).", "PBEsol points that relax a cluster (first steps chosen on PET-MAD-S v1.6.0, corrected to them), in the DFT code (99 atoms): 100 s on 8 vCPUs (AMD EPYC).", "PBEsol points that relax a cluster, with the search for lower states (first steps chosen on PET-OMat-S v1.0.0, corrected to them), in the DFT code, 3 runs (99 atoms): 310 to 429 s each on 32 vCPUs (AMD EPYC).", "PBEsol points that relax a cluster, with the search for lower states (first steps chosen on PET-MAD-S v1.6.0, corrected to them), in the DFT code (99 atoms): 360 s on 32 vCPUs (AMD EPYC).", "r²SCAN+rVV10 points that relax a cluster, with the search for lower states (first steps chosen on PET-OMat-S v1.0.0, corrected to them), in the DFT code, 2 runs (99 atoms): 1,416 to 2,154 s each on 32 vCPUs (AMD EPYC, Intel Xeon).", "RPBE points that relax a cluster, with the search for lower states (first steps chosen on PET-OMat-S v1.0.0, corrected to them), in the DFT code, 2 runs (99 atoms): 465 to 1,457 s each on 32 vCPUs (Intel Xeon).", "PBEsol single points of a cluster lifted off its slab, with the search for lower states, in the DFT code, 2 runs (3 atoms): 23 to 24 s each on 8 vCPUs (AMD EPYC)."]}